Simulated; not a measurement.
{"series": "Adsorption of the hydrogen halides on Si(100)-(2×1), with one F on each dimer atom", "what_changes": "the halogen", "about": "These values are gathered from the members' own records, and the series may have further members that aren't given here. A pair of members is compared in the methods that have both. The methods disagree on it if two put it in opposite orders, each by more than any stated margin, and it's otherwise too close to tell if one is within that margin. Signs are counted likewise. A percentage is null where the mean size is within the margin. Agreement between methods doesn't show that they're right.", "quantities": [{"quantity": "adsorption energy, in eV", "methods_and_checks": ["Plane-wave PAW DFT, with one adsorbate in a periodic slab's cell. A learned potential proposed the poses, r²SCAN+rVV10 relaxed the best, and the other functionals took its lowest structure, which they relaxed again on metals and left as it was elsewhere, so another form may be lower in them. Each value is for the lowest structure found in which the adsorbate stays whole, counted from the clean slab and the free adsorbate, and is negative for binding. A member that reacted in every start, or in effect in its lowest structure, is missing. Reactions weren't searched for and no barrier was calculated, so a member with no remark on a lower product may be only metastable too. Members can also differ in their cell, as each one's coverage shows, and unlike surfaces in their slab's thickness and in how fully they're ended."], "members": [{"member": "HF", "note": "0.8 per nm²; hydrogen-bonded; its class is unchecked against measurements", "r²SCAN+rVV10": -0.42, "rev-vdW-DF2": -0.34, "RPBE-D3": -0.25, "HSE06-D3": -0.32, "ωB97M-V": -0.41}, {"member": "HCl", "note": "0.8 per nm²; hydrogen-bonded; its class is unchecked against measurements", "r²SCAN+rVV10": -0.24, "rev-vdW-DF2": -0.19, "RPBE-D3": -0.1, "HSE06-D3": -0.22, "ωB97M-V": -0.26}, {"member": "HBr", "note": "0.8 per nm²; no bond to the surface; its class is unchecked against measurements", "r²SCAN+rVV10": -0.22, "rev-vdW-DF2": -0.17, "RPBE-D3": -0.15, "HSE06-D3": -0.21, "ωB97M-V": -0.23}], "agreement": {"margin": 0.05, "all methods": {"on_each_member's_sign": {"agree": 3, "disagree": 0}, "on_each_pair's_order": {"agree": 2, "disagree": 0, "too_close_to_tell": 1}}, "rev-vdW-DF2 against r²SCAN+rVV10": {"on_each_member's_sign": {"agree": 3, "disagree": 0}, "on_each_pair's_order": {"agree": 2, "disagree": 0, "too_close_to_tell": 1}, "mean_difference": 0.06, "mean_absolute_difference_as_percent_of_the_mean_size": 20.5, "mean_absolute_difference_in_changes_between_members_as_percent_of_their_mean_size": 15.0}, "RPBE-D3 against r²SCAN+rVV10": {"on_each_member's_sign": {"agree": 3, "disagree": 0}, "on_each_pair's_order": {"agree": 2, "disagree": 0, "too_close_to_tell": 1}, "mean_difference": 0.127, "mean_absolute_difference_as_percent_of_the_mean_size": 43.2, "mean_absolute_difference_in_changes_between_members_as_percent_of_their_mean_size": 50.0}, "HSE06-D3 against r²SCAN+rVV10": {"on_each_member's_sign": {"agree": 3, "disagree": 0}, "on_each_pair's_order": {"agree": 2, "disagree": 0, "too_close_to_tell": 1}, "mean_difference": 0.0433, "mean_absolute_difference_as_percent_of_the_mean_size": 14.8, "mean_absolute_difference_in_changes_between_members_as_percent_of_their_mean_size": 45.0}, "ωB97M-V against r²SCAN+rVV10": {"on_each_member's_sign": {"agree": 3, "disagree": 0}, "on_each_pair's_order": {"agree": 2, "disagree": 0, "too_close_to_tell": 1}, "mean_difference": -0.00667, "mean_absolute_difference_as_percent_of_the_mean_size": 4.5, "mean_absolute_difference_in_changes_between_members_as_percent_of_their_mean_size": 15.0}}}]}